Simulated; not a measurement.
{"property": "ideal shear strength", "host": "ZrAl3", "host_structure": "D0₂₃", "load": "shear on (0 1 0) along [1 0 0]", "series": ["Ideal strengths of D0₂₃ ZrAl3", "The ideal strength of D0₂₃ crystals in shear on (0 1 0) along [1 0 0]"], "definition": "The crystal's (0 1 0) planes, whose normal is z, are sheared evenly towards [1 0 0], which is x, with its atoms and the other five stresses relaxed. The ideal strength is the first peak of the true stress against the engineering strain, along a path that keeps the cell's periodicity and the symmetry that the load leaves. It is an upper bound for a crystal with no defects, and real ones usually fail far below it.", "method": "r²SCAN, PBEsol and RPBE each relaxed the crystal and followed its own path, in VASP 6.6.1 (a patched build), in a cell of 8 atoms with 576 k-points and Methfessel–Paxton smearing of 0.2 eV. All values are from plane waves to 600 eV and the PAW datasets Zr_sv_GW and Al. Stresses were corrected for the basis's Pulay stress. An optimiser of ours relaxed whatever the load's symmetry leaves free, until what was left should change the stress by about 1% or 0.02 GPa, though a point, even the peak, can be some 6% high where the crystal is about to give way. The highest point was then nudged, within that symmetry, and relaxed again more tightly. A fall of under 2% or 0.12 GPa isn't counted as a peak. The peak is the highest calculated point, so its strain can be off by half a step, and its stress can be about 2% low. The runs had no spin, and at the highest stress a start from parallel moments found no lower state. r²SCAN's path was tested near its highest stress, and further back if it was unstable there. The test took the phonons by finite displacements (Phonopy), at the 2 wavevectors of a supercell of 16 atoms with 162 k-points, and long waves in every direction from the elastic constants under that stress. It misses instabilities at other wavevectors, and any that has healed by that strain. Wavevectors are in the conventional cell's reciprocal vectors. There is no spin–orbit coupling, zero-point motion or temperature.", "known_errors": "On the cases calculated so far, the main method missed its check against published measurements, most of them taken from abstracts or at second hand: a crystal's lowest limit in shear differed from the stress at an indenter's first pop-in by 38% (1.9 GPa) at the median of 22 crystals, and was the higher in 12, and the order was right in 83% of the pairs whose measurements differ by over 30%. In a sample of cases, a finer k-mesh with less smearing moved most peaks by under 1%, but several metals' by up to 7%. Where a curve pauses, the mesh can also decide whether that pause counts as the first peak, and so change the value severalfold. Single points in a second code, our DFT code, on the same structures gave most peak stresses within 2%, and all over 1 GPa within 6%. A metal's first slope is less certain than its peak. ", "peak_stress_GPa": {"r2SCAN": 18.1, "PBEsol": 17.2, "RPBE": 15.4}, "agreement": "The methods span 2.7 GPa, or 16% of their mean size.", "strain_at_the_peak_percent": {"r2SCAN": 28.0, "PBEsol": 24.5, "RPBE": 26.0}, "how_the_path_ends": {"r2SCAN, PBEsol and RPBE": "The stress passes through a smooth peak."}, "earlier_instability": "In r²SCAN no tested phonon or long wave is clearly unstable at a strain of 24.5%, where the stress is 100% of its highest.", "peak_stress_over_modulus_under_this_load_r2SCAN": 0.162, "unstrained_crystal": {"space_group": "I4/mmm (139)", "conventional_cell_to_which_the_indices_refer": {"r2SCAN": {"a_ang": 3.999, "c_ang": 17.208}, "PBEsol": {"a_ang": 3.988, "c_ang": 17.178}, "RPBE": {"a_ang": 4.041, "c_ang": 17.424}}, "modulus_under_this_load_from_the_elastic_constants_r2SCAN_GPa": 112, "the_same_from_a_parabola_through_the_path's_first_three_points_r2SCAN_GPa": 112, "structure_r2SCAN": {"cell_ang": [[-2.0, -8.604, 2.0], [2.0, -8.604, -2.0], [2.0, 8.604, 2.0]], "atoms_ang": ["Zr 0.000 -2.043 0.000", "Zr 0.000 -15.165 0.000", "Al 0.000 0.000 2.000", "Al 2.000 0.000 0.000", "Al 0.000 -4.302 2.000", "Al 2.000 -4.302 0.000", "Al 0.000 -6.443 0.000", "Al 0.000 -10.765 0.000"]}}, "path_r2SCAN": {"columns": ["strain_percent", "stress_GPa", "energy_meV_per_atom", "volume_change_percent", "strain_along_z_percent", "the_Zr–Al_bond_that_stretches_most_ang"], "rows": ["0.0 | 0.0 | 0.0 | 0.0 | 0.0 | 2.83", "1.4 | 1.56 | 1.2 | 0.0 | 0.0 | 2.851", "3.5 | 3.87 | 7.3 | 0.1 | 0.2 | 2.883", "7.0 | 7.59 | 28.9 | 0.5 | 0.6 | 2.941", "10.5 | 10.8 | 63.5 | 1.2 | 1.3 | 3.004", "14.0 | 13.6 | 109.2 | 2.1 | 2.3 | 3.073", "17.5 | 15.7 | 163.7 | 3.1 | 3.6 | 3.148", "21.0 | 17.3 | 224.7 | 4.4 | 5.1 | 3.224", "24.5 | 18.0 | 290.0 | 5.7 | 7.0 | 3.304", "28.0 | 18.1 | 355.8 | 7.1 | 9.0 | 3.387", "29.8 | 17.8 | 387.9 | 7.8 | 10.0 | 3.43", "31.5 | 16.8 | 416.1 | 8.4 | 11.1 | 3.482"]}, "tests_of_stability_r2SCAN": {"columns": ["strain_percent", "lowest_phonon", "stiffness_of_the_softest_long_wave_GPa"], "rows": ["24.5 | 0.69i THz at q = (0.5, 0.5, 0) | 10.3"]}, "path_PBEsol_strain_percent_and_stress_GPa": "0.0 0.0; 1.4 1.52; 3.5 3.77; 7.0 7.35; 10.5 10.5; 14.0 13.1; 17.5 15.1; 21.0 16.5; 24.5 17.2; 28.0 17.1; 31.5 15.6", "path_RPBE_strain_percent_and_stress_GPa": "0.0 0.0; 1.4 1.36; 3.5 3.38; 7.0 6.6; 10.5 9.42; 14.0 11.8; 17.5 13.5; 21.0 14.7; 24.5 15.4; 26.0 15.4; 28.0 15.3; 31.5 14.1", "at_the_highest_stress_r2SCAN": {"space_group": "C2/m (12)", "stresses_xx_yy_zz_yz_xz_xy_GPa_tension_positive": [-0.02, 0.01, -0.01, 0.0, 18.1, 0.0], "bonds_in_the_cell_with_their_lengths_unstrained_and_here_ang": ["4 Zr–Al: 2.83 to 3.39", "4 Al–Al: 2.83 to 3.38", "4 Al–Al: 2.94 to 3.11", "4 Zr–Al: 3.02 to 3.15", "4 Zr–Al: 2.86 to 2.98", "4 Al–Al: 2.93 to 3.04", "4 Al–Al: 2.94 to 2.95", "2 more sets", "4 Al–Al: 2.93 to 2.86", "4 Zr–Al: 2.83 to 2.63", "4 Al–Al: 2.83 to 2.63"], "structure": {"cell_ang": [[-1.466, -8.346, 2.179], [1.466, -8.346, -2.179], [2.586, 8.346, 2.179]], "atoms_ang": ["Zr 0.000 -1.949 0.000", "Zr 0.000 -14.743 0.000", "Al 0.560 0.000 2.179", "Al 2.026 0.000 0.000", "Al 0.560 -4.159 2.179", "Al 2.026 -4.186 0.000", "Al 0.000 -6.200 0.000", "Al 0.000 -10.492 0.000"]}}, "run_times": ["r²SCAN relaxation of the crystal, in VASP (8 atoms): 1,007 s on 32 vCPUs (Intel Xeon).", "r²SCAN relaxations along the path, in VASP, 4 runs (8 atoms): 1,232 to 1,564 s each on 32 vCPUs (AMD EPYC, Intel Xeon).", "r²SCAN single point at the peak, and a trial of moments, in VASP (8 atoms): 1,141 s on 32 vCPUs (AMD EPYC).", "r²SCAN phonons and stiffness of the unstrained crystal, in VASP (32 atoms): 8,121 s on 32 vCPUs (Intel Xeon).", "r²SCAN phonons and stiffness of the strained crystal, in VASP (16 atoms): 4,243 s on 32 vCPUs (AMD EPYC).", "PBEsol relaxation of the crystal, in VASP (8 atoms): 119 s on 32 vCPUs (AMD EPYC).", "PBEsol relaxations along the path, in VASP, 2 runs (8 atoms): 448 to 1,337 s each on 32 vCPUs (AMD EPYC).", "RPBE relaxation of the crystal, in VASP (8 atoms): 197 s on 32 vCPUs (AMD EPYC).", "RPBE relaxations along the path, in VASP, 2 runs (8 atoms): 278 to 1,408 s each on 32 vCPUs (AMD EPYC, Intel Xeon)."]}